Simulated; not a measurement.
{"formula": "Ba3YIrO6", "space_group": "R-3c", "property": "lattice thermal conductivity", "of": {"temperature_K": 300}, "method": {"name": "the phonons' Boltzmann equation with three-phonon, four-phonon and isotope scattering, and wave-like tunnelling between branches, on forces from r²SCAN", "program": "The DFT code, phono3py 4.13 and FourPhonon 1.3, with our own scripts for the force constants", "known_error": "In our test of r²SCAN near 300 K on 44 crystals that are bonded in three dimensions, it lay typically 13% above single crystals' measured values and 50% above polycrystals', and one in ten was off by a factor of 2."}, "notes": ["The crystal is taken as perfectly ordered, and any mixing of its elements on one kind of site, as in a solid solution, would usually lower the conductivity, and greatly if their masses differ widely.", "The conductivity is a mean over directions, for the perfect lattice as it is at 0 K, whether or not that survives to this temperature.", "The force constants were fitted to the forces in 64 randomly displaced supercells, with Born charges found by perturbation theory with r²SCAN.", "The strongest bonds set the cubic forces' share, which says little of a loosely held atom.", "The carriers' medians are weighted by the heat that each mode carries, and that of the free path needn't be the product of the other two. These medians follow whichever modes still carry the heat, so more scattering can raise them.", "Branches are counted from the lowest at each wavevector.", "The phonons' mesh has 375 wavevectors, and a listed mode's share of the heat is that of all its equivalent wavevectors together. The modes nearest Γ also stand for the longer waves that the mesh misses, so their shares, and those of the lowest frequencies, depend on the mesh.", "Tunnelling between branches is in the conductivity, and is left out of the shares of the heat and of the medians.", "Wavevectors q are in the reciprocal axes of the conventional cell.", "The values leave out spin–orbit coupling.", "The remaining notes are on the crystal's structure and ground state.", "In our tests on compounds of Rh, Ir, Pd, Pt or Au with oxygen or a halogen, the gap in r²SCAN was typically 30 to 50% narrower than HSE06's, which may itself be too wide.", "With spin–orbit coupling a gap in r²SCAN is usually too narrow, so it needn't be nearer the real one than the gap without."], "values": {"conductivity_W_per_m_K": 5.9, "conductivity_by_axis_W_per_m_K": {"a": 4.6, "b": 4.6, "c": 8.5}, "isotopically_pure_conductivity_W_per_m_K": 5.9, "conductivity_in_100_nm_grains_W_per_m_K": 4.1, "conductivity_by_axis_within_one_100_nm_grain_W_per_m_K": {"a": 3.0, "b": 3.0, "c": 6.1}, "frequency_below_which_heat_is_carried_in_100_nm_grains_cm-1": {"50%": 73, "90%": 190}, "percent_of_heat_by_the_lowest_three_branches_in_100_nm_grains": 52, "lattice_thermal_diffusivity_mm2_per_s": 2.7, "isochoric_heat_capacity_MJ_per_m3_K": 2.18, "heat_carriers": {"median_free_path_nm": 30, "median_speed_km_per_s": 2.5, "median_lifetime_ps": 12, "percent_of_heat_capacity_that_carries_half_the_heat": 1.4}, "frequency_below_which_heat_is_carried_cm-1": {"50%": 61, "90%": 158}, "percent_of_heat_by_frequency_cm-1": {"0 to 25": 8, "25 to 50": 33, "50 to 75": 25, "75 to 100": 8, "100 to 125": 10, "125 to 150": 4, "150 to 175": 6, "175 to 200": 1, "200 to 225": 2, "over 225": 5}, "percent_of_heat_by_branch": {"1": 19, "2": 21, "3": 25, "4": 3, "5": 1, "6": 1, "7 to 66": 31}, "modes_that_carry_the_most_heat": [{"branch": 3, "at": "q = (1/5, 0, 0)", "equivalent_wavevectors": 6, "frequency_cm-1": 36, "speed_km_per_s": 4.7, "lifetime_ps": 39, "percent_of_heat": 5.6}, {"branch": 3, "at": "q = (0, 0, 1/5)", "equivalent_wavevectors": 2, "frequency_cm-1": 32, "speed_km_per_s": 5.4, "lifetime_ps": 73, "percent_of_heat": 3.6}, {"branch": 1, "at": "q = (1/5, 0, 0)", "equivalent_wavevectors": 6, "frequency_cm-1": 19, "speed_km_per_s": 2.5, "lifetime_ps": 56, "percent_of_heat": 2.4}, {"branch": 2, "at": "q = (1/5, 0, 1/5)", "equivalent_wavevectors": 6, "frequency_cm-1": 27, "speed_km_per_s": 2.9, "lifetime_ps": 54, "percent_of_heat": 2.4}, {"branch": 2, "at": "q = (0, 1/5, 1/5)", "equivalent_wavevectors": 6, "frequency_cm-1": 28, "speed_km_per_s": 2.9, "lifetime_ps": 52, "percent_of_heat": 2.3}, {"branch": 3, "at": "q = (1/5, 0, 1/5)", "equivalent_wavevectors": 6, "frequency_cm-1": 47, "speed_km_per_s": 4.7, "lifetime_ps": 20, "percent_of_heat": 2.3}, {"branch": 3, "at": "q = (0, 1/5, 1/5)", "equivalent_wavevectors": 6, "frequency_cm-1": 45, "speed_km_per_s": 4.6, "lifetime_ps": 20, "percent_of_heat": 2.2}, {"branch": 2, "at": "q = (1/5, 0, 0)", "equivalent_wavevectors": 6, "frequency_cm-1": 20, "speed_km_per_s": 2.6, "lifetime_ps": 48, "percent_of_heat": 2.1}], "heat_capacity_weighted_anharmonic_linewidth_percent_of_frequency": 1.7, "cubic_forces_at_classical_thermal_displacements_percent_of_harmonic": 16, "four_phonon_percent_of_heat_carrying_phonons_scattering": 4, "tunnelling_percent_of_conductivity": 5}, "structure": {"cell": {"a": 10.286, "c": 11.64}, "sites": [["Ba", "18e", 0.3675, 0, 0.25], ["Y", "6a", 0, 0, 0.25], ["Ir", "6b", 0, 0, 0], ["O", "36f", 0.0184, 0.1684, 0.3857]], "relaxed_in": "r²SCAN", "starting_structure": "a guess, made by putting other elements into another crystal's structure, and relaxing or resizing it with learned potentials"}, "ground_state": {"method": "r²SCAN", "program": "dft", "energy_above_hull_meV_per_atom": 0, "magnetic_order": "none"}, "notes_on_the_results": {"notes": ["The conductivity would be 4% higher without four-phonon scattering, and 1% lower in the relaxation-time approximation.", "Our own correction for the longest sound waves, which phono3py's mesh samples poorly, gives 11% of the conductivity.", "The grains' walls are taken to scatter every phonon. The conductivity in grains includes 0.31 W/(m K) of tunnelling, which was calculated again with the walls' scattering added to the modes' widths. The values by axis within one grain include tunnelling.", "Tunnelling isn't calculated again for the mean values without four-phonon scattering and with one isotope of each element, but is held at 0.31 W/(m K).", "By the fitted force constants, the lowest optical mode at Γ is 84 cm⁻¹, moving the atoms mostly perpendicular to c, with 96% of its kinetic energy on Ba; and the lowest mode of the waves that double the cell, at q = (1/2, 0, 1/2), is 57 cm⁻¹, moving the atoms mostly perpendicular to c, with 59% of its kinetic energy on Ba, 20% on Ir, 10% on O and 10% on Y. A mode can be low because its atoms are heavy, so these shares needn't show which atom is held most loosely.", "A separate calculation of its harmonic spectrum, by frozen waves, found no imaginary mode at its own wavevectors."]}, "run_times": {"this_property": ["Drawing of randomly displaced supercells: 3 s on 4 vCPUs (AMD EPYC).", "r²SCAN single point, 68 runs: from 7 s (66 atoms, 4 k-points) to 36 s (110 atoms, 2×2×2 k-mesh) on 16 vCPUs, summing to 20 min.", "r²SCAN DFPT permittivity and Born charges with their ground state (22 atoms, 54 k-points, further k-points of its own for the field's response): 21 s on 16 vCPUs (AMD EPYC).", "phono3py and FourPhonon, phonon Boltzmann transport with three-phonon scattering and randomly sampled four-phonon processes, after a fit of force constants to given forces (22 atoms, 375 three-phonon q-points): 10 min on 16 vCPUs (AMD EPYC).", "Together these used 8.2 vCPU-hours."]}}